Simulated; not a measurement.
{"formula": "Zr9Al4O3", "space_group": "P6_3/mmc", "property": "Bader charges", "method": {"name": "r²SCAN, with Bader's analysis of the density", "program": "our DFT code", "known_error": "In our tests on over 100 crystals, our DFT code's and VASP's mean charges of an element differed by 0.01 e in the median, and by about 0.3 e at most, in perchlorates, where our DFT code's match a calculation with all the electrons."}, "notes": ["Sites are numbered by element in the order of the structure's list, and are given only where an element's atoms differ by 0.05 e or more.", "A Bader charge is not an oxidation state: in a salt it's usually smaller, and in an alloy it also counts how the atoms share the space.", "Our own script averages the atoms' charges, and gives any maximum of the density on a bond between two like atoms of a non-metal or metalloid to those atoms.", "Electrons between the atoms, as in an electride, count as an atom's unless the density has a maximum there."], "structure": {"cell": {"a": 8.584, "c": 8.484}, "sites": [["Zr", "6h", 0.4507, 0.9014, 0.25], ["Zr", "12k", 0.2083, 0.4166, 0.5662], ["Al", "2a", 0, 0, 0], ["Al", "6h", 0.1128, 0.2256, 0.25], ["O", "6g", 0.5, 0, 0]], "relaxed_in": "r²SCAN", "starting_structure": "a guess, made by putting other elements into another crystal's structure, and relaxing or resizing it with learned potentials"}, "values": {"mean_charges_e": {"Zr": 0.83, "Al": -0.76, "O": -1.48}, "charges_of_unlike_sites_e": {"Zr1": 0.62, "Zr2": 0.94}, "mean_basin_volumes_Å3": {"Zr": 18.0, "Al": 19.4, "O": 10.5}}, "ground_state": {"method": "r²SCAN", "program": "our DFT code", "energy_above_hull_meV_per_atom": 12, "magnetic_order": "none"}, "run_times": {"this_property": ["Our DFT code, r²SCAN single point with Bader charges (32 atoms, 6×6×6 k-mesh): 38 s on 16 vCPUs (AMD EPYC)."]}}